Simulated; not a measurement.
{"series": "Competing phases: perovskite BaTiO₃ with 1 Sr for Ba in 8 formula units, made neutral, with its cations in a quasi-random order, stress-free", "what_changes": "what makes it neutral", "about": "These values are gathered from the members' own records, and the series may have further members that aren't given here. A pair of members is compared in the methods that have both. The methods disagree on it if two put it in opposite orders, each by more than any stated margin, and it's otherwise too close to tell if one is within that margin. Signs are counted likewise. A percentage is null where the mean size is within the margin. Agreement between methods doesn't show that they're right.", "quantities": [{"quantity": "its energy over the compounds into which it could split, in meV per formula unit", "methods_and_checks": ["DFT in VASP at 0 K, in small ordered cells, from structures that the learned potential PET-MAD proposed. Each functional has its own relaxations, but for HSE06, which is on the r²SCAN+rVV10 structures. For such cells it has no check against measurements. A doped cell is one arrangement in one shape of cell, either of which can decide the sign of a change."], "members": [{"member": "1 Hf for Ti", "r²SCAN+rVV10": -6.5, "PBEsol": 2.1, "LDA": 7.0, "HSE06": -9.9}, {"member": "1 Zr for Ti", "r²SCAN+rVV10": -7.7, "PBEsol": 0.9, "LDA": 7.9, "HSE06": -13.0}], "agreement": {"margin": 1.5, "all methods": {"on_each_member's_sign": {"agree": 0, "disagree": 2}, "on_each_pair's_order": {"agree": 0, "disagree": 0, "too_close_to_tell": 1}}, "PBEsol against r²SCAN+rVV10": {"on_each_member's_sign": {"agree": 0, "disagree": 1, "too_close_to_tell": 1}, "on_each_pair's_order": {"agree": 0, "disagree": 0, "too_close_to_tell": 1}, "mean_difference": 8.6, "mean_absolute_difference_as_percent_of_the_mean_size": 121.1, "mean_absolute_difference_in_changes_between_members_as_percent_of_their_mean_size": null}, "LDA against r²SCAN+rVV10": {"on_each_member's_sign": {"agree": 0, "disagree": 2}, "on_each_pair's_order": {"agree": 0, "disagree": 0, "too_close_to_tell": 1}, "mean_difference": 14.6, "mean_absolute_difference_as_percent_of_the_mean_size": 204.9, "mean_absolute_difference_in_changes_between_members_as_percent_of_their_mean_size": null}, "HSE06 against r²SCAN+rVV10": {"on_each_member's_sign": {"agree": 2, "disagree": 0}, "on_each_pair's_order": {"agree": 0, "disagree": 0, "too_close_to_tell": 1}, "mean_difference": -4.35, "mean_absolute_difference_as_percent_of_the_mean_size": 61.3, "mean_absolute_difference_in_changes_between_members_as_percent_of_their_mean_size": null}}}]}